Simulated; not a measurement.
{"material": "P-42₁m AgYTe₂(001) on Cmcm Ca₃VN₃(100)", "family": "junctions of semiconductors and insulators", "design": {"substrate": "Ca3VN3", "film": "AgYTe2", "fit": 1}, "method": "One abrupt interface between two stoichiometric slabs in vacuum, at 0 K, with the film strained to the substrate. Indices are on the axes of each space group's standard setting. Each crystal was relaxed beforehand in r²SCAN+rVV10 in VASP. The learned potential PET-MAD ranked its faces and endings, and with D3 chose the arrangement, and but for magnetic metals and some other magnets set the film's thinning and inner displacements and each slab's far face, which DFT holds as they are. r²SCAN+rVV10 in our DFT code (PAW, 480 eV, dipole correction) relaxed up to 6 Å on each side of the interface, and the same atoms of each slab alone, for up to three pairs of endings. The values are those of the pair with the highest work of separation less the cost of its two cuts, which is the potential's less what the bare slabs gain in DFT. Band edges are those of the unstrained bulk crystals in HSE06, plus any spin–orbit shift from r²SCAN in VASP, lined up by the atoms' potentials in each slab's middle, and followed to the interface along any field there.", "check_against_measurements": {"summary": "The valence offsets were compared with published measurements on 103 pairs, whatever face was measured, and the conduction offsets on 40, many of them derived from measured gaps. They were 0.91 and 0.93 eV off (root mean square). Half of the valence offsets were within 0.38 eV, but 19 missed by over 1 eV, and the worst by 3.9 eV. Sorted afterwards, those with a face that is said to be made neutral by a partly filled plane, or with a warning of a field, did no better than predicting no change, and those with a gap of over 6 eV were about 1.2 eV off. The work and the dipole are unchecked. About a fifth of the library was added after this comparison: most of its magnets, ordered alloys and semimetals, every crystal of over 24 atoms, and those with Pr, Nd or a noble gas.", "properties": {"valence offset": {"bar": "missed, with a mean error in a change of 0.92 eV, against a bar of 0.35 and 1.76 for predicting no change", "least_change_taken_as_resolved": "0.95 eV"}, "conduction offset": {"bar": "missed, with a mean error in a change of 0.70 eV, against a bar of 0.35 and 1.42 for predicting no change", "least_change_taken_as_resolved": "0.95 eV"}}}, "warnings": ["Nothing tests how far the two crystals would react in time, or whether this interface could be grown. Other faces, endings or oxygen contents can give very different values."], "caution": "Some of these results are doubtful; see the notes after them.", "substrate": {"formula": "Ca3VN3", "space_group": "Cmcm", "lattice_lengths_A": [8.495, 10.317, 5.046], "face": "(100)", "cells_in_the_ending": 1, "outer_planes_before_relaxing": "Ca₂N₂, Ca₂V₂N₂ at 1.8 Å", "on_the_relaxed_bare_face": "each element's outermost atom lies at a depth of 0.0 Å for Ca, 0.3 Å for N and 1.8 Å for V", "hse06_gap_eV": 1.91, "r2scan_rvv10_gap_without_spin_orbit_coupling_eV": 1.05, "spin_orbit_coupling_included": false, "bare_ionisation_energy_eV": 2.72, "bare_electron_affinity_eV": 0.81}, "film": {"formula": "AgYTe2", "space_group": "P-42_1m", "lattice_lengths_A": [7.124, 7.124, 4.634], "face": "(001)", "cells_in_the_ending": 1, "outer_planes_before_relaxing": "Te₂, Y at 0.4 Å, Ag₂ at 1.3 Å, Y at 2.3 Å", "on_the_relaxed_bare_face": "each element's outermost atom lies at a depth of 0.0 Å for Te, 0.8 Å for Y and 1.3 Å for Ag", "note": "The lattice lengths are the unstrained crystal's, and the bare levels the strained film's.", "hse06_gap_eV": 1.44, "r2scan_rvv10_gap_without_spin_orbit_coupling_eV": 1.08, "spin_orbit_coupling_included": true, "bare_ionisation_energy_eV": 5.05, "bare_electron_affinity_eV": 3.62}, "fit": "2 cells of AgYTe₂(001) on 2 of Ca₃VN₃(100), with [110] along [001], in 104.1 Å² and 248 atoms; the film is strained by +2.4% and +0.2% in the plane and −1.5% along its normal", "values": {"valence_offset_eV": -0.21, "conduction_offset_eV": -0.68, "work_of_separation_J_per_m2": 0.89, "shortest_distance_across_A": 2.18, "interface_dipole_eV": 2.12, "alignment": "staggered (type II), with the lower conduction edge in AgYTe₂ and the higher valence edge in Ca₃VN₃"}, "standard_errors": {}, "definitions": {"valence_offset_eV": "The film's valence edge less the substrate's.", "conduction_offset_eV": "The film's conduction edge less the substrate's.", "work_of_separation_J_per_m2": "The energy to part the interface into two relaxed slabs, with the film still strained.", "shortest_distance_across_A": "The shortest distance between an atom of the substrate and one of the film.", "interface_dipole_eV": "How far joining raises the film's levels against the substrate's, from where a common vacuum level puts them."}, "search": ["the learned potential PET-MAD, with D3's dispersion, relaxed 32 placings, and has a work of separation of 0.90 J/m² for this one", "Ca₃VN₃ ends, before relaxing and in one cell of its face, in Ca₂N₂, Ca₂V₂N₂ at 1.8 Å", "AgYTe₂ ends, before relaxing and in one cell of its face, in Te₂, Y at 0.4 Å, Ag₂ at 1.3 Å, Y at 2.3 Å"], "other_endings": [], "bonding": "shortest distance across 2.18 Å (Y–N, the film's atom first); contacts within 1.17 times their covalent radii and 0.7 Å of both atoms' shortest: Y–N 2.9 per nm² at 2.18–2.58 Å, Te–Ca 6.7 per nm² at 2.96–3.43 Å, Ag–Ca 1.0 per nm² at 3.38 Å", "structure": {"cell_A": [[10.093, 0.0, 0.0], [0.0, 10.317, 0.0], [0.0, 0.0, 61.44]], "symbols": "Ca Ca N N Ca Ca V V N N N N Ca Ca Ca Ca N N Ca Ca V V N N N N Ca Ca Ca Ca N N Ca Ca V V N N N N Ca Ca Ca Ca N N Ca Ca V V N N N N Ca Ca Ca Ca N N Ca Ca V V N N N N Ca Ca Ca Ca N N Ca Ca V V N N N N Ca Ca Ca Ca N N Ca Ca V V N N N N Ca Ca Ca Ca N N Ca Ca V V N N N N Ca Ca Ca Ca N N Ca Ca V V N N N N Ca Ca Ca Ca N N Ca Ca V V N N N N Ca Ca Ca Ca N N Ca Ca V V N N N N Ca Ca Ca Ca N N Ca Ca V V N N N N Ca Ca Te Te Y Ag Ag Y Te Te Te Te Y Ag Ag Y Te Te Te Te Y Ag Ag Y Te Te Te Te Y Ag Ag Y Te Te Te Te Y Ag Ag Y Te Te Te Te Y Ag Ag Y Te Te Te Te Y Ag Ag Y Te Te Te Te Y Ag Ag Y Te Te Te Te Y Ag Ag Y Te Te Te Te Y Ag Ag Y Te Te", "substrate_atoms": 168, "positions_from_the_learned_potential_A": [[3.78, 1.05, 6.96], [1.25, 9.26, 6.97], [3.77, 9.15, 7.26], [1.25, 1.17, 7.25], [1.26, 6.21, 8.87], [3.78, 4.1, 8.88], [1.26, 2.07, 8.78], [3.78, 8.24, 8.78], [1.25, 3.87, 8.87], [3.77, 6.44, 8.87], [1.26, 1.3, 10.43], [3.78, 9.01, 10.43], [1.26, 9.14, 10.59], [3.78, 1.16, 10.59], [3.78, 6.37, 11.23], [1.26, 3.95, 11.24], [3.78, 3.89, 11.38], [1.25, 6.43, 11.38], [1.26, 1.12, 13.01], [3.78, 9.2, 13.01], [1.26, 7.19, 13.01], [3.78, 3.12, 13.01], [1.26, 9.01, 13.01], [3.78, 1.31, 13.01], [1.26, 6.44, 14.65], [3.78, 3.88, 14.65], [1.26, 3.97, 14.82], [3.78, 6.35, 14.82], [3.78, 1.19, 15.44], [1.26, 9.12, 15.44], [3.78, 9.03, 15.61], [1.26, 1.28, 15.61], [1.26, 6.28, 17.25], [3.78, 4.04, 17.25], [1.26, 2.03, 17.25], [3.78, 8.28, 17.25], [1.26, 3.85, 17.25], [3.78, 6.47, 17.25], [1.26, 1.28, 18.9], [3.78, 9.03, 18.9], [1.26, 9.12, 19.07], [3.78, 1.19, 19.07], [3.78, 6.35, 19.69], [1.26, 3.97, 19.69], [3.78, 3.88, 19.86], [1.26, 6.44, 19.86], [1.26, 1.12, 21.5], [3.78, 9.2, 21.5], [1.26, 7.19, 21.5], [3.78, 3.12, 21.5], [1.26, 9.01, 21.5], [3.78, 1.31, 21.5], [1.26, 6.44, 23.14], [3.78, 3.88, 23.14], [1.26, 3.97, 23.32], [3.78, 6.35, 23.32], [3.78, 1.19, 23.93], [1.26, 9.12, 23.93], [3.78, 9.03, 24.11], [1.26, 1.28, 24.11], [1.26, 6.28, 25.75], [3.78, 4.04, 25.75], [1.26, 2.03, 25.75], [3.78, 8.28, 25.75], [1.26, 3.85, 25.75], [3.78, 6.47, 25.75], [1.23, 1.25, 27.36], [3.82, 9.03, 27.39], [1.26, 9.11, 27.52], [3.8, 1.16, 27.47], [3.79, 6.32, 28.16], [1.21, 4.04, 28.28], [3.8, 3.84, 28.12], [1.23, 6.49, 28.17], [1.29, 1.05, 29.91], [3.72, 9.3, 29.96], [1.22, 7.16, 29.83], [3.8, 3.12, 29.74], [1.31, 8.98, 29.88], [3.74, 1.31, 29.79], [1.21, 6.02, 31.17], [3.74, 4.22, 31.1], [1.82, 3.98, 32.31], [3.49, 6.39, 31.72], [8.83, 1.05, 6.96], [6.3, 9.26, 6.97], [8.82, 9.15, 7.26], [6.29, 1.17, 7.25], [6.3, 6.21, 8.87], [8.82, 4.1, 8.88], [6.31, 2.07, 8.78], [8.83, 8.24, 8.78], [6.3, 3.87, 8.87], [8.82, 6.44, 8.87], [6.3, 1.3, 10.43], [8.83, 9.01, 10.43], [6.3, 9.14, 10.59], [8.83, 1.16, 10.59], [8.83, 6.37, 11.23], [6.3, 3.95, 11.24], [8.82, 3.89, 11.38], [6.3, 6.43, 11.38], [6.31, 1.12, 13.01], [8.83, 9.2, 13.01], [6.31, 7.19, 13.01], [8.83, 3.12, 13.01], [6.31, 9.01, 13.01], [8.83, 1.31, 13.01], [6.31, 6.44, 14.65], [8.83, 3.88, 14.65], [6.31, 3.97, 14.82], [8.83, 6.35, 14.82], [8.83, 1.19, 15.44], [6.31, 9.12, 15.44], [8.83, 9.03, 15.61], [6.31, 1.28, 15.61], [6.31, 6.28, 17.25], [8.83, 4.04, 17.25], [6.31, 2.03, 17.25], [8.83, 8.28, 17.25], [6.31, 3.85, 17.25], [8.83, 6.47, 17.25], [6.31, 1.28, 18.9], [8.83, 9.03, 18.9], [6.31, 9.12, 19.07], [8.83, 1.19, 19.07], [8.83, 6.35, 19.69], [6.31, 3.97, 19.69], [8.83, 3.88, 19.86], [6.31, 6.44, 19.86], [6.31, 1.12, 21.5], [8.83, 9.2, 21.5], [6.31, 7.19, 21.5], [8.83, 3.12, 21.5], [6.31, 9.01, 21.5], [8.83, 1.31, 21.5], [6.31, 6.44, 23.14], [8.83, 3.88, 23.14], [6.31, 3.97, 23.32], [8.83, 6.35, 23.32], [8.83, 1.19, 23.93], [6.31, 9.12, 23.93], [8.83, 9.03, 24.11], [6.31, 1.28, 24.11], [6.31, 6.28, 25.75], [8.83, 4.04, 25.75], [6.31, 2.03, 25.75], [8.83, 8.28, 25.75], [6.31, 3.85, 25.75], [8.83, 6.47, 25.75], [6.32, 1.25, 27.37], [8.8, 9.0, 27.4], [6.31, 9.14, 27.62], [8.81, 1.11, 27.52], [8.8, 6.4, 28.12], [6.34, 3.96, 28.19], [8.82, 3.91, 28.62], [6.3, 6.48, 28.32], [6.26, 1.08, 30.18], [8.93, 9.2, 30.08], [6.29, 7.2, 29.99], [8.77, 2.9, 30.12], [6.33, 8.97, 30.29], [8.82, 1.18, 29.84], [6.41, 6.46, 31.61], [8.11, 3.39, 31.74], [5.87, 4.15, 32.03], [8.89, 5.71, 31.46], [1.5, 2.6, 54.48], [2.14, 7.76, 54.47], [4.34, 2.6, 53.61], [1.83, 5.18, 53.16], [1.82, 0.02, 53.15], [9.39, 2.6, 52.33], [4.35, 0.39, 51.71], [9.39, 9.97, 51.7], [1.36, 2.6, 49.84], [2.29, 7.76, 49.84], [4.35, 2.6, 49.47], [1.83, 5.17, 48.55], [1.83, 0.02, 48.55], [9.39, 2.6, 47.6], [4.35, 0.49, 47.25], [9.4, 9.86, 47.25], [1.36, 2.6, 45.28], [2.29, 7.76, 45.27], [4.35, 2.6, 44.91], [1.83, 5.17, 43.98], [1.83, 0.02, 43.99], [9.39, 2.6, 43.04], [4.35, 0.49, 42.69], [9.4, 9.86, 42.69], [1.36, 2.6, 40.71], [2.29, 7.76, 40.71], [4.35, 2.6, 40.34], [1.83, 5.17, 39.42], [1.83, 0.02, 39.42], [9.39, 2.6, 38.47], [4.34, 0.48, 38.15], [9.38, 9.91, 38.18], [1.19, 2.24, 35.61], [2.27, 7.93, 36.23], [4.23, 2.5, 35.82], [1.78, 5.08, 36.2], [2.49, 10.19, 34.74], [8.78, 2.51, 33.63], [4.71, 0.66, 33.16], [9.2, 9.69, 33.27], [6.54, 7.76, 54.48], [7.19, 2.6, 54.47], [9.39, 7.76, 53.61], [6.87, 0.02, 53.16], [6.87, 5.18, 53.15], [4.35, 7.76, 52.33], [9.4, 5.55, 51.71], [4.35, 4.81, 51.7], [6.4, 7.75, 49.84], [7.34, 2.6, 49.84], [9.39, 7.75, 49.47], [6.87, 0.02, 48.55], [6.87, 5.18, 48.55], [4.35, 7.76, 47.6], [9.39, 5.65, 47.25], [4.35, 4.7, 47.25], [6.4, 7.75, 45.28], [7.34, 2.6, 45.27], [9.39, 7.75, 44.91], [6.87, 0.02, 43.98], [6.87, 5.18, 43.99], [4.35, 7.76, 43.04], [9.39, 5.65, 42.69], [4.35, 4.7, 42.69], [6.4, 7.75, 40.71], [7.34, 2.6, 40.71], [9.39, 7.75, 40.34], [6.87, 0.02, 39.42], [6.87, 5.18, 39.42], [4.35, 7.76, 38.47], [9.38, 5.64, 38.15], [4.32, 4.67, 38.15], [6.35, 7.9, 35.96], [7.23, 2.58, 36.28], [9.42, 7.88, 35.92], [6.93, 0.16, 35.0], [6.88, 5.22, 35.16], [6.46, 8.39, 32.71], [9.58, 5.38, 34.28], [4.13, 5.07, 34.38]], "relaxed_positions_A": [[3.78, 1.05, 6.96], [1.25, 9.26, 6.97], [3.77, 9.15, 7.26], [1.25, 1.17, 7.25], [1.26, 6.21, 8.87], [3.78, 4.1, 8.88], [1.26, 2.07, 8.78], [3.78, 8.24, 8.78], [1.25, 3.87, 8.87], [3.77, 6.44, 8.87], [1.26, 1.3, 10.43], [3.78, 9.01, 10.43], [1.26, 9.14, 10.59], [3.78, 1.16, 10.59], [3.78, 6.37, 11.23], [1.26, 3.95, 11.24], [3.78, 3.89, 11.38], [1.25, 6.43, 11.38], [1.26, 1.12, 13.01], [3.78, 9.2, 13.01], [1.26, 7.19, 13.01], [3.78, 3.12, 13.01], [1.26, 9.01, 13.01], [3.78, 1.31, 13.01], [1.26, 6.44, 14.65], [3.78, 3.88, 14.65], [1.26, 3.97, 14.82], [3.78, 6.35, 14.82], [3.78, 1.19, 15.44], [1.26, 9.12, 15.44], [3.78, 9.03, 15.61], [1.26, 1.28, 15.61], [1.26, 6.28, 17.25], [3.78, 4.04, 17.25], [1.26, 2.03, 17.25], [3.78, 8.28, 17.25], [1.26, 3.85, 17.25], [3.78, 6.47, 17.25], [1.26, 1.28, 18.9], [3.78, 9.03, 18.9], [1.26, 9.12, 19.07], [3.78, 1.19, 19.07], [3.78, 6.35, 19.69], [1.26, 3.97, 19.69], [3.78, 3.88, 19.86], [1.26, 6.44, 19.86], [1.26, 1.12, 21.5], [3.78, 9.2, 21.5], [1.26, 7.19, 21.5], [3.78, 3.12, 21.5], [1.26, 9.01, 21.5], [3.78, 1.31, 21.5], [1.26, 6.44, 23.14], [3.78, 3.88, 23.14], [1.26, 3.97, 23.32], [3.78, 6.35, 23.32], [3.78, 1.19, 23.93], [1.26, 9.12, 23.93], [3.78, 9.03, 24.11], [1.26, 1.28, 24.11], [1.26, 6.28, 25.75], [3.78, 4.04, 25.75], [1.26, 2.03, 25.75], [3.78, 8.28, 25.75], [1.26, 3.85, 25.75], [3.78, 6.47, 25.75], [1.23, 1.25, 27.37], [3.83, 9.03, 27.4], [1.26, 9.1, 27.51], [3.8, 1.18, 27.46], [3.78, 6.31, 28.18], [1.23, 4.04, 28.31], [3.8, 3.84, 28.13], [1.23, 6.49, 28.17], [1.31, 1.05, 29.89], [3.71, 9.3, 29.92], [1.2, 7.15, 29.83], [3.82, 3.12, 29.76], [1.32, 8.97, 29.9], [3.75, 1.31, 29.8], [1.2, 6.0, 31.18], [3.75, 4.21, 31.12], [1.81, 3.95, 32.28], [3.44, 6.39, 31.73], [8.83, 1.05, 6.96], [6.3, 9.26, 6.97], [8.82, 9.15, 7.26], [6.29, 1.17, 7.25], [6.3, 6.21, 8.87], [8.82, 4.1, 8.88], [6.31, 2.07, 8.78], [8.83, 8.24, 8.78], [6.3, 3.87, 8.87], [8.82, 6.44, 8.87], [6.3, 1.3, 10.43], [8.83, 9.01, 10.43], [6.3, 9.14, 10.59], [8.83, 1.16, 10.59], [8.83, 6.37, 11.23], [6.3, 3.95, 11.24], [8.82, 3.89, 11.38], [6.3, 6.43, 11.38], [6.31, 1.12, 13.01], [8.83, 9.2, 13.01], [6.31, 7.19, 13.01], [8.83, 3.12, 13.01], [6.31, 9.01, 13.01], [8.83, 1.31, 13.01], [6.31, 6.44, 14.65], [8.83, 3.88, 14.65], [6.31, 3.97, 14.82], [8.83, 6.35, 14.82], [8.83, 1.19, 15.44], [6.31, 9.12, 15.44], [8.83, 9.03, 15.61], [6.31, 1.28, 15.61], [6.31, 6.28, 17.25], [8.83, 4.04, 17.25], [6.31, 2.03, 17.25], [8.83, 8.28, 17.25], [6.31, 3.85, 17.25], [8.83, 6.47, 17.25], [6.31, 1.28, 18.9], [8.83, 9.03, 18.9], [6.31, 9.12, 19.07], [8.83, 1.19, 19.07], [8.83, 6.35, 19.69], [6.31, 3.97, 19.69], [8.83, 3.88, 19.86], [6.31, 6.44, 19.86], [6.31, 1.12, 21.5], [8.83, 9.2, 21.5], [6.31, 7.19, 21.5], [8.83, 3.12, 21.5], [6.31, 9.01, 21.5], [8.83, 1.31, 21.5], [6.31, 6.44, 23.14], [8.83, 3.88, 23.14], [6.31, 3.97, 23.32], [8.83, 6.35, 23.32], [8.83, 1.19, 23.93], [6.31, 9.12, 23.93], [8.83, 9.03, 24.11], [6.31, 1.28, 24.11], [6.31, 6.28, 25.75], [8.83, 4.04, 25.75], [6.31, 2.03, 25.75], [8.83, 8.28, 25.75], [6.31, 3.85, 25.75], [8.83, 6.47, 25.75], [6.33, 1.26, 27.38], [8.79, 8.99, 27.4], [6.32, 9.13, 27.62], [8.81, 1.1, 27.53], [8.8, 6.43, 28.14], [6.35, 3.94, 28.22], [8.82, 3.95, 28.75], [6.31, 6.51, 28.39], [6.26, 1.08, 30.17], [8.94, 9.2, 30.11], [6.27, 7.2, 30.05], [8.78, 2.86, 30.19], [6.34, 8.97, 30.31], [8.8, 1.15, 29.85], [6.53, 6.45, 31.66], [8.06, 3.34, 31.79], [5.86, 4.17, 32.07], [8.92, 5.64, 31.43], [1.5, 2.61, 54.52], [2.15, 7.77, 54.52], [4.35, 2.61, 53.66], [1.83, 5.19, 53.21], [1.83, 0.03, 53.2], [9.4, 2.61, 52.38], [4.36, 0.4, 51.75], [9.4, 9.97, 51.75], [1.36, 2.6, 49.89], [2.3, 7.77, 49.89], [4.35, 2.6, 49.52], [1.83, 5.18, 48.6], [1.83, 0.03, 48.6], [9.4, 2.61, 47.65], [4.35, 0.5, 47.3], [9.4, 9.87, 47.3], [1.36, 2.6, 45.32], [2.3, 7.77, 45.32], [4.35, 2.6, 44.96], [1.83, 5.18, 44.03], [1.83, 0.03, 44.04], [9.4, 2.61, 43.09], [4.35, 0.5, 42.73], [9.4, 9.87, 42.73], [1.36, 2.6, 40.76], [2.3, 7.77, 40.76], [4.35, 2.6, 40.39], [1.83, 5.18, 39.47], [1.83, 0.03, 39.47], [9.4, 2.61, 38.52], [4.34, 0.51, 38.2], [9.38, 9.91, 38.24], [1.21, 2.22, 35.65], [2.26, 7.94, 36.32], [4.24, 2.53, 35.83], [1.76, 5.07, 36.35], [2.58, 10.2, 34.84], [8.76, 2.49, 33.67], [4.77, 0.66, 33.23], [9.19, 9.67, 33.34], [6.55, 7.77, 54.52], [7.2, 2.61, 54.52], [9.4, 7.77, 53.66], [6.88, 0.03, 53.21], [6.88, 5.19, 53.2], [4.35, 7.77, 52.38], [9.4, 5.56, 51.75], [4.35, 4.82, 51.75], [6.41, 7.76, 49.89], [7.34, 2.61, 49.89], [9.4, 7.76, 49.52], [6.88, 0.02, 48.6], [6.88, 5.18, 48.6], [4.35, 7.76, 47.65], [9.4, 5.66, 47.3], [4.36, 4.71, 47.3], [6.41, 7.76, 45.32], [7.34, 2.61, 45.32], [9.4, 7.76, 44.96], [6.88, 0.02, 44.03], [6.88, 5.18, 44.04], [4.35, 7.76, 43.09], [9.4, 5.66, 42.73], [4.36, 4.71, 42.73], [6.41, 7.76, 40.76], [7.34, 2.61, 40.76], [9.4, 7.76, 40.39], [6.88, 0.02, 39.47], [6.88, 5.18, 39.47], [4.35, 7.76, 38.52], [9.39, 5.66, 38.2], [4.33, 4.68, 38.21], [6.39, 7.92, 36.08], [7.23, 2.61, 36.33], [9.42, 7.88, 35.91], [6.93, 0.17, 35.09], [6.88, 5.26, 35.11], [6.47, 8.34, 32.81], [9.58, 5.38, 34.3], [4.09, 5.11, 34.42]], "largest_force_eV_per_A": 0.042}, "notes_on_the_results": {"warnings": ["The slab of AgYTe₂ carries a field, by which its levels are put 0.15 eV lower at the interface than in its middle. The values are less sure for that.", "The joined cell has rearranged, moving an atom of Y in AgYTe₂ by 2.5 Å, and another search could end elsewhere."]}, "run_times": ["structure search with the learned potential PET-MAD and D3 (248 atoms): 498 s on 16 vCPUs (AMD EPYC).", "r²SCAN+rVV10 potentials and edges of a bulk crystal in our DFT code, 2 runs (8 to 14 atoms): 5 to 6 s each on 16 vCPUs (AMD EPYC).", "HSE06 band edges of a bulk crystal in our DFT code, 2 runs (8 to 14 atoms): 10 to 19 s each on 16 vCPUs (AMD EPYC).", "r²SCAN+rVV10 relaxation of a slab in our DFT code, 3 runs (80 to 248 atoms): 115 to 2,713 s each on 16 vCPUs (AMD EPYC, Intel Xeon).", "r²SCAN+rVV10 single point of a slab in our DFT code, 3 runs (80 to 248 atoms): 43 to 588 s each on 16 vCPUs (AMD EPYC)."]}